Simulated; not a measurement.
{"formula": "Ba2GdRuO6", "space_group": "Fm-3m", "property": "Bader charges", "method": {"name": "r²SCAN, with Bader's analysis of the density", "program": "our DFT code", "known_error": "In our tests on over 100 crystals, our DFT code's and VASP's mean charges of an element differed by 0.01 e in the median, and by about 0.3 e at most, in perchlorates, where our DFT code's match a calculation with all the electrons."}, "notes": ["A Bader charge is not an oxidation state: in a salt it's usually smaller, and in an alloy it also counts how the atoms share the space.", "Our own script averages the atoms' charges, and gives any maximum of the density on a bond between two like atoms of a non-metal or metalloid to those atoms.", "The remaining notes are on the crystal's structure and ground state.", "r²SCAN can choose the wrong magnetic order, or give one to a crystal that really has none."], "caution": "The crystal's structure or ground state is in some doubt; see the notes after the results.", "values": {"mean_charges_e": {"Ba": 1.59, "Gd": 2.09, "Ru": 2.15, "O": -1.24}, "mean_basin_volumes_Å3": {"Ba": 22.9, "Gd": 13.6, "Ru": 9.6, "O": 13.3}}, "structure": {"cell": {"a": 8.412}, "sites": [["Ba", "8c", 0.25, 0.25, 0.25], ["Gd", "4a", 0, 0, 0], ["Ru", "4b", 0.5, 0.5, 0.5], ["O", "24e", 0.2676, 0, 0]], "relaxed_in": "r²SCAN", "starting_structure": "a guess, made by putting other elements into another crystal's structure, and relaxing or resizing it with learned potentials"}, "ground_state": {"method": "r²SCAN", "program": "our DFT code", "energy_above_hull_meV_per_atom": 0, "magnetic_order": "antiferromagnetic"}, "notes_on_the_results": {"notes": ["The remaining notes are on the crystal's structure and ground state.", "Without a U, the gap in r²SCAN of a compound with moments on an open d shell can be several times too narrow.", "The ground state leaves out spin–orbit coupling, which is strong on Ru, and can change or remove the moments, and with them the order and any gap."]}, "run_times": {"this_property": ["Our DFT code, r²SCAN single point with Bader charges (20 atoms, 150 k-points, spin-polarised): 42 s on 16 vCPUs (Intel Xeon)."]}}